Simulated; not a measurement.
{"property": "how strain changes a point defect's energies", "host": "4H-SiC", "formula": "SiC", "defect": "Be on a site of Si paired with Be on a site of Si", "symbol": "Be_Si–Be_Si", "method": "Plane-wave PAW DFT, in a supercell of 400 sites with one k-point at Γ, Gaussian smearing of 0.01 eV and no symmetry, at 0 K and without vibrations, dispersion or spin–orbit coupling. Each charge starts from its own lowest site, structure and spin, which a search of many sites, rebonded shapes and random moves had found in r²SCAN and HSE06, without strain and with an older build. HSE06 relaxed the atoms to 0.005 eV/Å without strain, and to 0.01 at each strain of the series. DD-r²SCAN, r²SCAN and HSEsol each moved the atoms again, without strain. Each method has its own lattice and elastic constants, and its cutoff's middle is 390 eV in HSE06, 450 eV in DD-r²SCAN, 450 eV in r²SCAN and 570 eV in HSEsol. DD-r²SCAN is a dielectric-dependent global hybrid on r²SCAN, whose 15.1% of exact exchange is the inverse of r²SCAN's optical permittivity. G₀W₀ gives only the slope of the host's gap, on r²SCAN's orbitals and lattice and among 6×6×2 k-points. Each relaxed cell was searched for lower electronic states, with an open shell's net spin held. A strained one starts from the unstrained structure and magnetic order, so another form may come lower under strain. Dipoles come from the stress less the perfect supercell's, averaged over the defect's own symmetry. Charged formation energies have Kumagai and Oba's correction, with r²SCAN's static permittivity and its slope in the strain. Their dipoles take the band edge's own slope, in place of the program's estimated offset.", "known_error": "Against measurements, and as a share of their mean size, HSE06 missed the volumes of 12 dopants in Si, Ge, GaAs and diamond by 20% on average, the pressure shifts of 16 levels in Si, Ge, GaAs and InP by 19%, and the traceless dipoles of 6 defects in Si and diamond by 26%, with every clear sign right. Most of those levels' shifts are largely the band's own. No other host was checked, and so no oxide or nitride.", "definitions": "Strain and stress are positive in tension. The conventional cell's a lies along x and its b in the plane of x and y, and tensors are listed as xx, yy, zz, yz, xz and xy. The elastic dipole is minus the formation energy's slope in the strain, with the atoms' chemical potentials fixed. The relaxation volume is that energy's slope in the pressure, where 1 Å³ is 6.24 meV/GPa. It's the crystal's change of volume at a fixed number of sites. An atom's listed neighbours are only its nearest, and may leave out bonds that are over about a tenth longer. A charged defect's values depend on where its electrons go, and have the Fermi level tied to the valence band's top unless they name the conduction band. Where a strain splits either edge, dipoles and slopes take its mean, while the series takes the highest valence state and the lowest conduction one. Under biaxial strain the crystal is a film on the named plane with a free face, and under uniaxial stress a bar along the named direction with free sides, both by linear elasticity. Slopes are for the printed orientation under each equivalent plane or direction. The series takes at each sign the one that lowers the energy most, as if the defect could turn. Each charge is oriented and turned by itself, so the difference of two charges' printed slopes needn't be a level's. The values hold only for the printed form and its copies under the host's symmetry. Any form on an unlike site or along an unlike bond (basal instead of along c, or the reverse) wasn't strained, though it can lie close in energy and have slopes of the other sign.", "notes": ["At the charge -2: In the search this pair lay above its separated parts at every Fermi level, so it isn't bound, and would last only while they can't move.", "By the search it can also take the charge -4 and -3, at which it wasn't strained.", "r²SCAN has no value for the charge 0, since its spin was shared out differently.", "At a biaxial strain of -2% in HSE06, the charge 0 may have changed its form, as an atom moved 0.32 Å.", "At a biaxial strain of +2% in HSE06, the charge 0 may have changed its form, as its energy is 18 meV lower than the stresses account for.", "DD-r²SCAN has no value for the charge -2, since its spin was shared out differently."], "host_crystal": {"space_group": "P6_3mc", "a_b_c_Å": {"HSE06": [3.073, 3.073, 10.056], "DD-r²SCAN": [3.069, 3.069, 10.048], "r²SCAN": [3.078, 3.078, 10.077], "HSEsol": [3.062, 3.062, 10.021]}, "volume_per_atom_Å3": {"HSE06": 10.28, "DD-r²SCAN": 10.25, "r²SCAN": 10.33, "HSEsol": 10.17}, "bulk_modulus_GPa": {"HSE06": 233, "DD-r²SCAN": 235, "r²SCAN": 227, "HSEsol": 238}, "elastic_constants_in_HSE06_GPa": {"C11": 528, "C12": 115, "C13": 58, "C33": 577, "C44": 171, "C66": 207}, "band_gap_eV": {"HSE06": 3.15, "DD-r²SCAN": 3.51, "r²SCAN": 2.61, "HSEsol": 3.09}, "gap_under_pressure_meV_per_GPa": {"HSE06": 2.4, "DD-r²SCAN": 3.0, "r²SCAN": 2.2, "HSEsol": 2.3, "G₀W₀": 4.4}, "dipole_to_add_per_unit_charge_for_the_conduction_band_in_HSE06_eV": [-2.6, -2.6, 6.7, 0.0, 0.0, 0.0]}, "states": [{"charge": 0, "net_spin_μB": 0, "structure_in_HSE06": {"point_group_within_0.1_Å": "1", "in_words": "One Be has 3 C at 1.74 to 1.92 Å, and lies 0.17 Å from a site of Si, which in the perfect crystal has 4 neighbours at a mean 1.89 Å. One Be has 3 C at 1.74 to 1.85 Å, and lies 0.32 Å from a site of Si, which in the perfect crystal has 4 neighbours at a mean 1.89 Å. The host's other largest moves are C by 0.32 Å. The largest moments, in μB, are 0.41 on C, -0.16 on C and -0.12 on C.", "nearest_atoms_Å": ["Be -1.64 0.12 0.01", "Be 1.64 -0.12 -0.01", "C 0.42 -1.00 -0.88", "C -1.41 -0.02 1.74", "C 1.67 -0.01 1.75", "C -2.94 -0.91 -0.80", "C -1.43 1.76 -0.80", "C 3.18 -0.94 -0.80", "C 1.66 1.88 -0.82"]}, "Bader_charges_and_volumes_in_HSE06": "Be +1.64 e and 2.0 Å³; Be +1.64 e and 2.1 Å³; the perfect host's C -2.87 e and 16.3 Å³; the perfect host's Si +2.87 e and 4.3 Å³", "elastic_dipole_eV": {"HSE06": [-4.1, -3.7, 5.6, 1.5, -0.1, -2.9], "DD-r²SCAN": [-4.6, -3.0, 6.5, 1.1, 0.2, -3.1], "HSEsol": [-4.8, -4.5, 5.9, 1.6, 0.1, -2.8]}, "relaxation_volume_Å3": {"HSE06": -0.5, "DD-r²SCAN": -0.2, "HSEsol": -0.8}, "slopes_of_the_formation_energy": {"meV_per_%_of_biaxial_strain": {"(0 0 1)": {"HSE06": 89, "DD-r²SCAN": 88, "HSEsol": 105}}, "meV_per_%_of_strain_under_uniaxial_stress": {"[1 0 0]": {"HSE06": 38, "DD-r²SCAN": 44, "HSEsol": 44}, "[1 1 0]": {"HSE06": 65, "DD-r²SCAN": 63, "HSEsol": 70}, "[0 1 0]": {"HSE06": 4, "DD-r²SCAN": -2, "HSEsol": 11}}}}, {"charge": -1, "net_spin_μB": 1, "structure_in_HSE06": {"point_group_within_0.04_Å": "1", "in_words": "One Be has 3 C at 1.73 to 1.91 Å, and lies 0.16 Å from a site of Si, which in the perfect crystal has 4 neighbours at a mean 1.89 Å. One Be has 3 C at 1.79 to 1.81 Å, and lies 0.34 Å from a site of Si, which in the perfect crystal has 4 neighbours at a mean 1.89 Å. The host's other largest moves are C by 0.34 Å. The largest moments, in μB, are 0.43 on C.", "nearest_atoms_Å": ["Be -1.66 0.13 0.00", "Be 1.66 -0.13 0.00", "C 0.45 -1.03 -0.85", "C -1.40 1.73 -0.76", "C 1.68 -0.02 1.78", "C -1.40 -0.03 1.76", "C -2.92 -0.93 -0.76", "C 3.20 -0.95 -0.78", "C 1.67 1.87 -0.80"]}, "Bader_charges_and_volumes_in_HSE06": "Be +1.64 e and 2.0 Å³; Be +1.65 e and 2.0 Å³", "elastic_dipole_eV": {"HSE06": [-5.4, -1.2, 5.4, 1.1, -0.2, -0.4], "DD-r²SCAN": [-5.2, -0.6, 6.1, 0.9, -0.2, -0.3], "r²SCAN": [-8.0, -3.8, 6.5, 1.4, 0.0, -0.7], "HSEsol": [-6.1, -1.8, 5.7, 1.3, -0.1, -0.2]}, "relaxation_volume_Å3": {"HSE06": -0.2, "DD-r²SCAN": 0.1, "r²SCAN": -1.2, "HSEsol": -0.5}, "relaxation_volume_with_the_Fermi_level_at_the_conduction_band_Å3": {"HSE06": -0.6, "DD-r²SCAN": -0.4, "r²SCAN": -1.6, "HSEsol": -0.8}, "slopes_of_the_formation_energy": {"meV_per_%_of_biaxial_strain": {"(0 0 1)": {"HSE06": 76, "DD-r²SCAN": 69, "r²SCAN": 130, "HSEsol": 91}}, "meV_per_%_of_strain_under_uniaxial_stress": {"[1 0 0]": {"HSE06": 55, "DD-r²SCAN": 55, "r²SCAN": 77, "HSEsol": 62}, "[1 1 0]": {"HSE06": 21, "DD-r²SCAN": 17, "r²SCAN": 47, "HSEsol": 25}, "[0 1 0]": {"HSE06": 14, "DD-r²SCAN": 10, "r²SCAN": 32, "HSEsol": 20}}}}, {"charge": -2, "net_spin_μB": 0, "structure_in_HSE06": {"point_group_within_0.1_Å": "1", "in_words": "One Be has 3 C at 1.79 to 1.82 Å, and lies 0.32 Å from a site of Si, which in the perfect crystal has 4 neighbours at a mean 1.89 Å. One Be has 3 C at 1.76 to 1.84 Å and 1 C at 2.05 Å, and lies 0.16 Å from a site of Si, which in the perfect crystal has 4 neighbours at a mean 1.89 Å. The host's other largest moves are C by 0.36 Å.", "nearest_atoms_Å": ["Be -0.79 -1.41 0.02", "Be 0.79 1.41 -0.02", "C -0.74 1.00 -0.80", "C -0.81 -1.13 1.80", "C 0.73 -2.01 -0.73", "C -2.34 -1.99 -0.73", "C 2.28 0.64 -0.73", "C 0.73 1.53 1.81", "C 0.67 3.32 -0.77"]}, "Bader_charges_and_volumes_in_HSE06": "Be +1.65 e and 2.0 Å³; Be +1.65 e and 1.8 Å³", "elastic_dipole_eV": {"HSE06": [-3.3, -7.0, 7.5, -1.6, -0.2, -4.9], "r²SCAN": [-2.9, -8.4, 7.7, -0.9, -0.1, -4.1], "HSEsol": [-3.4, -7.8, 7.7, -1.4, -0.2, -5.0]}, "relaxation_volume_Å3": {"HSE06": -0.6, "r²SCAN": -0.8, "HSEsol": -0.7}, "relaxation_volume_with_the_Fermi_level_at_the_conduction_band_Å3": {"HSE06": -1.4, "r²SCAN": -1.5, "HSEsol": -1.5}, "slopes_of_the_formation_energy": {"meV_per_%_of_biaxial_strain": {"(0 0 1)": {"HSE06": 119, "r²SCAN": 126, "HSEsol": 128}}, "meV_per_%_of_strain_under_uniaxial_stress": {"[1 0 0]": {"HSE06": 25, "r²SCAN": 17, "HSEsol": 24}, "[1 1 0]": {"HSE06": 109, "r²SCAN": 110, "HSEsol": 116}, "[0 1 0]": {"HSE06": 7, "r²SCAN": 25, "HSEsol": 11}}}}], "levels": [{"transition": "(0/-1)", "above_the_valence_band_eV": {"HSE06": 0.31, "DD-r²SCAN": 0.46, "HSEsol": 0.31}, "growth_of_its_distance_from_the_valence_band_meV_per_GPa": {"HSE06": 2, "DD-r²SCAN": 2, "HSEsol": 2}, "growth_of_its_distance_from_the_conduction_band_meV_per_GPa": {"HSE06": 1, "DD-r²SCAN": 1, "HSEsol": 1}}, {"transition": "(-1/-2)", "above_the_valence_band_eV": {"HSE06": 0.88, "r²SCAN": 0.63, "HSEsol": 0.84}, "growth_of_its_distance_from_the_valence_band_meV_per_GPa": {"HSE06": -2, "r²SCAN": 2, "HSEsol": -2}, "growth_of_its_distance_from_the_conduction_band_meV_per_GPa": {"HSE06": 5, "r²SCAN": 0, "HSEsol": 4}}], "agreement_of_the_methods": "Each of the defect's volumes and slopes has 3 to 4 methods. Of the 18 that aren't close to zero, they differ on the sign of 3 (the uniaxial slope for the charge 0 on [0 1 0], the volume of the charge -1 and the shift of (-1/-2) from the conduction band), and their range is a median 38% of the largest size.", "series_in_HSE06": {"hydrostatic_pressure": {"volume_change_%": [-1.5, 0.0, 1.5], "pressure_GPa": [3.6, 0.0, -3.38], "band_gap_eV": [3.154, 3.146, 3.137], "charge_0": {"change_in_formation_energy_meV": [-18, 0, 4], "mean_distance_from_Be_to_its_3_nearest_C_Å": [1.803, 1.811, 1.82]}, "charge_-1": {"change_in_formation_energy_meV": [-12, 0, -2], "mean_distance_from_Be_to_its_3_nearest_C_Å": [1.793, 1.802, 1.812]}, "charge_-2": {"change_in_formation_energy_meV": [-20, 0, 8], "mean_distance_from_Be_to_its_3_nearest_C_Å": [1.796, 1.806, 1.818]}, "(0/-1)_above_the_valence_band_eV": [0.317, 0.311, 0.306], "(-1/-2)_above_the_valence_band_eV": [0.869, 0.877, 0.886]}, "biaxial_strain_on_(0 0 1)": {"strain_%": [-2.0, -1.0, 0.0, 1.0, 2.0], "stress_GPa": [-13.71, -6.58, 0.0, 6.06, 11.62], "volume_change_per_unit_strain": 1.8, "band_gap_eV": [2.986, 3.073, 3.146, 3.145, 3.042], "rise_of_the_valence_top_beyond_its_mean_slope_meV": [14, 3, 0, 62, 158], "charge_0": {"change_in_formation_energy_meV": [-351, -128, 0, 52, -18], "mean_distance_from_Be_to_its_3_nearest_C_Å": [1.873, 1.81, 1.811, 1.815, 1.813]}, "charge_-1": {"change_in_formation_energy_meV": [-301, -113, 0, -15, -122], "mean_distance_from_Be_to_its_3_nearest_C_Å": [1.794, 1.797, 1.802, 1.808, 1.812]}, "charge_-2": {"change_in_formation_energy_meV": [-356, -148, 0, -25, -155], "mean_distance_from_Be_to_its_3_nearest_C_Å": [1.787, 1.796, 1.806, 1.817, 1.829]}, "(0/-1)_above_the_valence_band_eV": [0.361, 0.327, 0.311, 0.244, 0.208], "(-1/-2)_above_the_valence_band_eV": [0.822, 0.841, 0.877, 0.867, 0.843]}, "uniaxial_stress_along_[1 0 0]_unless_another_is_named": {"strain_%": [-1.0, 0.0, 1.0], "stress_GPa": [-5.12, 0.0, 4.87], "volume_change_per_unit_strain": 0.71, "band_gap_eV": [3.04, 3.146, 3.068], "rise_of_the_valence_top_beyond_its_mean_slope_meV": [55, 0, 50], "charge_0": {"direction": ["[1 1 0]", null, "[0 1 0]"], "change_in_formation_energy_meV": [-82, 0, -16], "mean_distance_from_Be_to_its_3_nearest_C_Å": [1.806, 1.811, 1.811]}, "charge_-1": {"direction": ["[1 0 0]", null, "[0 1 0]"], "change_in_formation_energy_meV": [-129, 0, -53], "mean_distance_from_Be_to_its_3_nearest_C_Å": [1.802, 1.802, 1.804]}, "charge_-2": {"direction": ["[1 1 0]", null, "[0 1 0]"], "change_in_formation_energy_meV": [-238, 0, -106], "mean_distance_from_Be_to_its_3_nearest_C_Å": [1.804, 1.806, 1.808]}, "(0/-1)_above_the_valence_band_eV": [0.264, 0.311, 0.274], "(-1/-2)_above_the_valence_band_eV": [0.767, 0.877, 0.824]}}, "run_times": ["HSE06 relaxation and search for lower states of the perfect supercell, in the DFT code (400 atoms): 36 s on one H200.", "HSE06 relaxation and search for lower states, in the DFT code, 4 runs (400 atoms): 43 to 72 s each on one H100.", "HSE06 relaxations and searches for lower states under strain of the perfect supercell, in the DFT code, 4 runs (400 atoms): 63 to 113 s each on one H200.", "HSE06 relaxations and searches for lower states under strain of the perfect supercell, in the DFT code (400 atoms): 61 s on one H100.", "HSE06 relaxations and searches for lower states under strain, in the DFT code, 3 runs (400 atoms): 311 to 416 s each on one H100.", "DD-r²SCAN relaxation and search for lower states of the perfect supercell, in the DFT code (400 atoms): 45 s on one H100.", "DD-r²SCAN relaxation and search for lower states, in the DFT code, 3 runs (400 atoms): 74 to 120 s each on one H100.", "r²SCAN relaxation and search for lower states of the perfect supercell, in the DFT code (400 atoms): 122 s on 16 vCPUs (AMD EPYC).", "r²SCAN relaxation and search for lower states, in the DFT code, 3 runs (400 atoms): 501 to 819 s each on 16 vCPUs (AMD EPYC 9755, Intel Xeon 6975P-C).", "HSEsol relaxation and search for lower states of the perfect supercell, in the DFT code (400 atoms): 53 s on one H100.", "HSEsol relaxation and search for lower states, in the DFT code, 3 runs (400 atoms): 71 to 84 s each on one H100."]}